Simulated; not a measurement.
{"material": "P4₂/nmc ZrO₂(001) on I-42d MgGeP₂(001)", "family": "junctions of semiconductors and insulators", "design": {"substrate": "MgGeP2", "film": "ZrO2 P4_2/nmc", "fit": 1}, "method": "One abrupt interface between two stoichiometric slabs in vacuum, at 0 K, with the film strained to the substrate. Indices are on the axes of each space group's standard setting. Each crystal was relaxed beforehand in r²SCAN+rVV10 in VASP. The learned potential PET-MAD ranked its faces and endings, and with D3 chose the arrangement, and but for magnetic metals and some other magnets set the film's thinning and inner displacements and each slab's far face, which DFT holds as they are. r²SCAN+rVV10 in our DFT code (PAW, 480 eV, dipole correction) relaxed up to 6 Å on each side of the interface, and the same atoms of each slab alone, for up to three pairs of endings. The values are those of the pair with the highest work of separation less the cost of its two cuts, which is the potential's less what the bare slabs gain in DFT. Band edges are those of the unstrained bulk crystals in HSE06, plus any spin–orbit shift from r²SCAN in VASP, lined up by the atoms' potentials in each slab's middle, and followed to the interface along any field there.", "check_against_measurements": {"summary": "The valence offsets were compared with published measurements on 103 pairs, whatever face was measured, and the conduction offsets on 40, many of them derived from measured gaps. They were 0.91 and 0.93 eV off (root mean square). Half of the valence offsets were within 0.38 eV, but 19 missed by over 1 eV, and the worst by 3.9 eV. Sorted afterwards, those with a face that is said to be made neutral by a partly filled plane, or with a warning of a field, did no better than predicting no change, and those with a gap of over 6 eV were about 1.2 eV off. The work and the dipole are unchecked. About a fifth of the library was added after this comparison: most of its magnets, ordered alloys and semimetals, every crystal of over 24 atoms, and those with Pr, Nd or a noble gas.", "properties": {"valence offset": {"bar": "missed, with a mean error in a change of 0.92 eV, against a bar of 0.35 and 1.76 for predicting no change", "least_change_taken_as_resolved": "0.95 eV"}, "conduction offset": {"bar": "missed, with a mean error in a change of 0.70 eV, against a bar of 0.35 and 1.42 for predicting no change", "least_change_taken_as_resolved": "0.95 eV"}}}, "known_limit": "Our DFT code often warns that a k-mesh, which is shifted off Γ, lacks the crystal's symmetry. For 107 bulk crystals with that warning, the HSE06 gaps were within 0.1 eV of VASP's. Its effect on the slabs is untested.", "warnings": ["Nothing tests how far the two crystals would react in time, or whether this interface could be grown. Other faces, endings or oxygen contents can give very different values."], "caution": "Some of these results are doubtful; see the notes after them.", "substrate": {"formula": "MgGeP2", "space_group": "I-42d", "lattice_lengths_A": [5.746, 5.746, 10.588], "face": "(001)", "cells_in_the_ending": 1, "outer_planes_before_relaxing": "P, MgGe at 1.3 Å, P₂ at 2.6 Å (the cut goes through a plane of P₂, and leaves it partly filled, with P)", "on_the_relaxed_bare_face": "each element's outermost atom lies at a depth of 0.0 Å for P, 1.1 Å for Mg and 1.6 Å for Ge", "hse06_gap_eV": 2.09, "r2scan_rvv10_gap_without_spin_orbit_coupling_eV": 1.67, "spin_orbit_coupling_included": true, "bare_ionisation_energy_eV": 5.21, "bare_electron_affinity_eV": 3.13}, "film": {"formula": "ZrO2", "space_group": "P4_2/nmc", "lattice_lengths_A": [3.596, 3.596, 5.201], "face": "(001)", "cells_in_the_ending": 1, "outer_planes_before_relaxing": "O, Zr at 1.0 Å, O at 2.1 Å, O at 2.6 Å", "on_the_relaxed_bare_face": "each element's outermost atom lies at a depth of 0.0 Å for O and 0.9 Å for Zr", "note": "The lattice lengths are the unstrained crystal's, and the bare levels the strained film's.", "hse06_gap_eV": 5.69, "r2scan_rvv10_gap_without_spin_orbit_coupling_eV": 4.58, "spin_orbit_coupling_included": true, "bare_ionisation_energy_eV": 8.87, "bare_electron_affinity_eV": 3.18}, "fit": "5 cells of ZrO₂(001) on 2 of MgGeP₂(001), with [2-10] along [110], in 66.0 Å² and 161 atoms; the film is strained by +1.1% and +1.1% in the plane and −0.2% along its normal", "values": {"valence_offset_eV": -3.61, "conduction_offset_eV": -0.01, "work_of_separation_J_per_m2": 1.1, "shortest_distance_across_A": 1.7, "interface_dipole_eV": 0.05, "alignment": "between types I and II, as the two conduction edges are nearly level"}, "standard_errors": {}, "definitions": {"valence_offset_eV": "The film's valence edge less the substrate's.", "conduction_offset_eV": "The film's conduction edge less the substrate's.", "work_of_separation_J_per_m2": "The energy to part the interface into two relaxed slabs, with the film still strained.", "shortest_distance_across_A": "The shortest distance between an atom of the substrate and one of the film.", "interface_dipole_eV": "How far joining raises the film's levels against the substrate's, from where a common vacuum level puts them."}, "search": ["the learned potential PET-MAD, with D3's dispersion, relaxed 32 placings, and has a work of separation of 1.21 J/m² for this one", "MgGeP₂ ends, before relaxing and in one cell of its face, in P, MgGe at 1.3 Å, P₂ at 2.6 Å (the cut goes through a plane of P₂, and leaves it partly filled, with P)", "ZrO₂ ends, before relaxing and in one cell of its face, in O, Zr at 1.0 Å, O at 2.1 Å, O at 2.6 Å"], "other_endings": [], "bonding": "shortest distance across 1.70 Å (O–P, the film's atom first); contacts within 1.17 times their covalent radii and 0.7 Å of both atoms' shortest: O–P 1.5 per nm² at 1.70 Å, O–Mg 6.1 per nm² at 2.03–2.21 Å, Zr–P 3.0 per nm² at 2.56–2.76 Å, Zr–Ge 1.5 per nm² at 3.11 Å", "structure": {"cell_A": [[5.746, 5.746, 0.0], [-5.746, 5.746, 0.0], [0.0, 0.0, 50.4]], "symbols": "P Mg Ge P P Mg Ge P P Mg Ge P P Mg Ge P P Mg Ge P P Mg Ge P P Mg Ge P P Mg Ge P P Mg Ge P P Mg Ge P P Mg Ge P P Mg Ge P P Mg Ge P P Mg Ge P O Zr O O Zr O O Zr O O Zr O O Zr O O Zr O O Zr O O Zr O O Zr O O Zr O O Zr O O Zr O O Zr O O Zr O O Zr O O Zr O O Zr O O Zr O O Zr O O Zr O O Zr O O Zr O O Zr O O Zr O O Zr O O Zr O O Zr O O Zr O O Zr O O Zr O O Zr O O Zr O O Zr O O Zr O O Zr O", "substrate_atoms": 56, "positions_from_the_learned_potential_A": [[1.78, 5.03, 6.74], [2.58, 3.06, 8.04], [-5.31, 5.41, 8.39], [1.27, 1.48, 9.53], [-1.27, 9.96, 9.42], [-2.8, 5.75, 10.77], [-0.02, 2.87, 10.89], [-1.44, 7.34, 12.18], [1.46, 4.16, 12.14], [0.0, 0.0, 13.49], [2.87, 2.87, 13.49], [4.14, 4.31, 14.81], [-4.14, 7.18, 14.81], [0.0, 2.87, 16.13], [-2.87, 5.75, 16.13], [1.44, 4.48, 17.46], [-1.44, 7.01, 17.46], [2.87, 2.87, 18.78], [0.0, 0.0, 18.78], [1.29, 1.44, 20.1], [-1.29, 10.06, 20.12], [-2.88, 5.73, 21.47], [0.03, 2.9, 21.41], [-1.31, 7.27, 22.85], [1.34, 4.32, 22.78], [-0.05, 11.36, 24.17], [-3.05, 8.44, 23.65], [-4.19, 7.24, 25.05], [-3.96, 5.03, 6.74], [2.58, 8.8, 8.04], [0.43, 5.41, 8.39], [1.27, 7.23, 9.53], [-1.27, 4.21, 9.42], [2.94, 5.75, 10.77], [-0.02, 8.61, 10.89], [-1.44, 1.6, 12.18], [1.46, 9.91, 12.14], [0.0, 5.75, 13.49], [-2.87, 2.87, 13.49], [-1.61, 4.31, 14.81], [1.61, 7.18, 14.81], [0.0, 8.62, 16.13], [2.87, 5.75, 16.13], [-4.31, 4.48, 17.46], [4.31, 7.01, 17.46], [-2.87, 2.87, 18.78], [0.0, 5.75, 18.78], [1.26, 7.19, 20.05], [-1.27, 4.32, 20.1], [2.87, 5.83, 21.45], [-0.01, 8.57, 21.39], [-1.4, 1.64, 22.71], [1.37, 9.85, 22.72], [-0.43, 5.01, 24.75], [-2.78, 3.06, 24.04], [2.65, 6.71, 25.05], [-2.52, 3.89, 43.66], [-3.09, 5.62, 42.73], [-1.37, 6.19, 41.81], [-2.51, 3.89, 41.05], [-0.79, 4.44, 40.1], [-1.35, 6.17, 39.11], [-2.49, 3.88, 38.48], [-3.07, 5.6, 37.49], [-1.35, 6.17, 36.46], [-2.5, 3.87, 35.92], [-0.78, 4.45, 34.9], [-1.35, 6.17, 33.87], [-2.5, 3.87, 33.33], [-3.07, 5.6, 32.3], [-1.33, 6.12, 31.29], [-2.51, 3.84, 30.59], [-0.68, 4.46, 29.8], [-1.47, 6.09, 28.77], [-2.85, 3.81, 27.76], [-3.39, 5.66, 26.95], [-1.51, 6.0, 26.16], [-3.67, 7.34, 43.66], [1.5, 3.32, 42.73], [3.23, 3.89, 41.81], [-3.66, 7.33, 41.05], [-1.94, 7.89, 40.1], [3.25, 3.87, 39.11], [-3.64, 7.32, 38.48], [1.52, 3.3, 37.49], [3.25, 3.87, 36.46], [-3.65, 7.32, 35.92], [-1.93, 7.89, 34.9], [3.25, 3.88, 33.87], [-3.65, 7.32, 33.33], [1.52, 3.3, 32.3], [3.3, 3.71, 31.31], [-3.69, 7.27, 30.71], [-1.97, 7.94, 29.75], [3.12, 3.92, 28.75], [-3.73, 7.32, 28.11], [1.57, 3.31, 27.1], [3.2, 3.94, 26.11], [-0.22, 8.49, 43.66], [-0.79, 10.21, 42.73], [-4.82, 5.04, 41.81], [-0.22, 8.48, 41.05], [1.51, 9.04, 40.1], [-4.79, 5.02, 39.11], [-0.19, 8.47, 38.48], [-0.77, 10.19, 37.49], [-4.8, 5.02, 36.46], [-0.2, 8.47, 35.92], [1.52, 9.04, 34.9], [-4.79, 5.02, 33.87], [-0.2, 8.47, 33.33], [-0.77, 10.19, 32.3], [-4.79, 4.98, 31.24], [-0.17, 8.4, 30.65], [1.51, 9.09, 29.64], [-4.95, 5.04, 28.64], [-0.49, 8.43, 28.03], [-1.01, 10.23, 27.24], [0.5, 10.61, 26.01], [4.38, 6.19, 43.66], [-1.94, 2.17, 42.73], [-0.22, 2.74, 41.81], [4.38, 6.18, 41.05], [0.36, 0.99, 40.1], [-0.2, 2.72, 39.11], [4.4, 6.17, 38.48], [-1.92, 2.15, 37.49], [-0.2, 2.72, 36.46], [4.4, 6.17, 35.92], [0.37, 1.0, 34.9], [-0.2, 2.73, 33.87], [4.4, 6.17, 33.33], [-1.92, 2.15, 32.3], [-0.21, 2.73, 31.25], [4.38, 6.13, 30.68], [0.34, 1.01, 29.71], [-0.32, 2.71, 28.68], [4.24, 6.3, 28.02], [-1.73, 2.41, 27.0], [-0.29, 3.53, 26.18], [0.93, 5.04, 43.66], [0.36, 6.77, 42.73], [2.08, 7.34, 41.81], [0.93, 5.04, 41.05], [2.66, 5.59, 40.1], [2.1, 7.32, 39.11], [0.96, 5.03, 38.48], [0.37, 6.75, 37.49], [2.1, 7.32, 36.46], [0.95, 5.02, 35.92], [2.67, 5.6, 34.9], [2.1, 7.32, 33.87], [0.95, 5.02, 33.33], [0.37, 6.75, 32.3], [2.12, 7.31, 31.22], [1.01, 5.01, 30.79], [2.6, 5.76, 29.64], [1.84, 7.32, 28.58], [0.86, 4.98, 28.24], [0.03, 6.61, 27.35], [1.15, 6.19, 25.64]], "relaxed_positions_A": [[1.78, 5.03, 6.74], [2.58, 3.06, 8.04], [-5.31, 5.41, 8.39], [1.27, 1.48, 9.53], [-1.27, 9.96, 9.42], [-2.8, 5.75, 10.77], [-0.02, 2.87, 10.89], [-1.44, 7.34, 12.18], [1.46, 4.16, 12.14], [0.0, 0.0, 13.49], [2.87, 2.87, 13.49], [4.14, 4.31, 14.81], [-4.14, 7.18, 14.81], [0.0, 2.87, 16.13], [-2.87, 5.75, 16.13], [1.44, 4.48, 17.46], [-1.44, 7.01, 17.46], [2.87, 2.87, 18.78], [0.0, 0.0, 18.78], [1.29, 1.44, 20.12], [-1.31, 10.06, 20.13], [-2.91, 5.71, 21.52], [0.01, 2.88, 21.43], [-1.26, 7.26, 22.88], [1.34, 4.3, 22.79], [-0.09, 11.38, 24.18], [-3.03, 8.42, 23.61], [-4.13, 7.19, 25.03], [-3.96, 5.03, 6.74], [2.58, 8.8, 8.04], [0.43, 5.41, 8.39], [1.27, 7.23, 9.53], [-1.27, 4.21, 9.42], [2.94, 5.75, 10.77], [-0.02, 8.61, 10.89], [-1.44, 1.6, 12.18], [1.46, 9.91, 12.14], [0.0, 5.75, 13.49], [-2.87, 2.87, 13.49], [-1.61, 4.31, 14.81], [1.61, 7.18, 14.81], [0.0, 8.62, 16.13], [2.87, 5.75, 16.13], [-4.31, 4.48, 17.46], [4.31, 7.01, 17.46], [-2.87, 2.87, 18.78], [0.0, 5.75, 18.78], [1.27, 7.19, 20.06], [-1.28, 4.33, 20.13], [2.86, 5.83, 21.48], [-0.01, 8.58, 21.38], [-1.43, 1.67, 22.77], [1.33, 9.83, 22.77], [-0.44, 5.0, 24.74], [-2.78, 3.09, 24.11], [2.73, 6.61, 25.03], [-2.53, 3.85, 43.64], [-3.11, 5.57, 42.71], [-1.38, 6.15, 41.79], [-2.53, 3.84, 41.04], [-0.8, 4.4, 40.08], [-1.36, 6.13, 39.09], [-2.5, 3.83, 38.47], [-3.09, 5.55, 37.47], [-1.36, 6.13, 36.45], [-2.51, 3.83, 35.91], [-0.79, 4.4, 34.88], [-1.36, 6.13, 33.85], [-2.51, 3.83, 33.31], [-3.09, 5.55, 32.28], [-1.36, 6.11, 31.31], [-2.52, 3.83, 30.6], [-0.7, 4.43, 29.76], [-1.4, 6.1, 28.8], [-2.82, 3.79, 27.8], [-3.38, 5.61, 26.9], [-1.48, 5.97, 26.18], [-3.68, 7.3, 43.64], [1.49, 3.28, 42.71], [3.21, 3.85, 41.79], [-3.68, 7.29, 41.04], [-1.95, 7.84, 40.08], [3.24, 3.83, 39.09], [-3.65, 7.28, 38.47], [1.51, 3.26, 37.47], [3.23, 3.83, 36.45], [-3.66, 7.28, 35.91], [-1.94, 7.85, 34.88], [3.24, 3.83, 33.85], [-3.66, 7.28, 33.31], [1.51, 3.26, 32.28], [3.27, 3.71, 31.31], [-3.71, 7.26, 30.71], [-1.98, 7.9, 29.73], [3.14, 3.9, 28.76], [-3.67, 7.28, 28.09], [1.59, 3.28, 27.09], [3.2, 3.91, 26.11], [-0.23, 8.45, 43.64], [-0.81, 10.17, 42.71], [-4.83, 5.0, 41.79], [-0.23, 8.44, 41.04], [1.5, 8.99, 40.08], [-4.81, 4.98, 39.09], [-0.21, 8.43, 38.47], [-0.79, 10.15, 37.47], [-4.81, 4.98, 36.45], [-0.22, 8.43, 35.91], [1.51, 9.0, 34.88], [-4.81, 4.98, 33.85], [-0.21, 8.43, 33.31], [-0.79, 10.15, 32.28], [-4.81, 4.96, 31.26], [-0.2, 8.4, 30.67], [1.48, 9.07, 29.62], [-4.95, 5.02, 28.65], [-0.44, 8.44, 28.03], [-1.02, 10.24, 27.22], [0.5, 10.6, 26.01], [4.36, 6.15, 43.64], [-1.96, 2.13, 42.71], [-0.23, 2.7, 41.79], [4.37, 6.14, 41.04], [0.35, 0.95, 40.08], [-0.21, 2.68, 39.09], [4.39, 6.13, 38.47], [-1.94, 2.11, 37.47], [-0.21, 2.68, 36.45], [4.38, 6.13, 35.91], [0.36, 0.96, 34.88], [-0.21, 2.68, 33.85], [4.38, 6.13, 33.31], [-1.94, 2.11, 32.28], [-0.23, 2.71, 31.26], [4.36, 6.12, 30.71], [0.31, 0.99, 29.69], [-0.28, 2.7, 28.66], [4.25, 6.3, 28.07], [-1.71, 2.4, 26.95], [-0.25, 3.5, 26.16], [0.92, 5.0, 43.64], [0.34, 6.72, 42.71], [2.06, 7.3, 41.79], [0.92, 4.99, 41.04], [2.65, 5.55, 40.08], [2.09, 7.28, 39.09], [0.94, 4.98, 38.47], [0.36, 6.7, 37.47], [2.08, 7.28, 36.45], [0.93, 4.98, 35.91], [2.66, 5.55, 34.88], [2.09, 7.28, 33.85], [0.94, 4.98, 33.31], [0.36, 6.7, 32.28], [2.1, 7.28, 31.23], [0.98, 4.99, 30.78], [2.59, 5.72, 29.63], [1.84, 7.3, 28.6], [0.88, 4.96, 28.23], [0.07, 6.6, 27.32], [1.2, 6.19, 25.64]], "largest_force_eV_per_A": 0.015}, "notes_on_the_results": {"warnings": ["MgGeP₂'s bare levels, and so the dipole, are those of its partly filled plane, and may be far from a real surface's. So may the line-up, where the crystals hardly bond.", "The joined cell has rearranged, moving an atom of P in MgGeP₂ by 1.3 Å and an atom of O in ZrO₂ by 1.5 Å, and another search could end elsewhere.", "The crystals have begun to react or mix, and the values include that. These atoms have lost at least half of their shortest bonds to their own crystal, and are bonded to the other: 1 P of MgGeP₂ (from Mg to O) and 1 O of ZrO₂ (from Zr to P).", "Alone, the slab of MgGeP₂ has rearranged, moving an atom of P by 2.5 Å. Its bare levels are that slab's, and the work is measured against it."]}, "run_times": ["structure search with the learned potential PET-MAD and D3 (161 atoms): 375 s on 16 vCPUs (AMD EPYC).", "r²SCAN+rVV10 potentials and edges of a bulk crystal in our DFT code, 2 runs (6 to 8 atoms): 4 to 5 s each on 16 vCPUs (AMD EPYC).", "HSE06 band edges of a bulk crystal in our DFT code, 2 runs (6 to 8 atoms): 6 to 10 s each on 16 vCPUs (AMD EPYC).", "r²SCAN+rVV10 relaxation of a slab in our DFT code, 3 runs (56 to 161 atoms): 44 to 466 s each on 16 vCPUs (AMD EPYC, Intel Xeon).", "r²SCAN+rVV10 single point of a slab in our DFT code, 3 runs (56 to 161 atoms): 61 to 313 s each on 16 vCPUs (AMD EPYC, Intel Xeon)."]}